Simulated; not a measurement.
{"formula": "Ca2Cu3Al5", "space_group": "Ibam", "property": "plasma frequency and Fermi velocity", "method": {"name": "r²SCAN", "program": "The DFT code and BoltzTraP2 26.3.1", "known_error": "In our tests on 28 metals, its plasma frequencies missed the measured ones by 13% in the median and were mostly too high, most of all in the magnets Fe and FeSn, at 1.7 and 2.6 times the measured."}, "notes": ["BoltzTraP2 interpolated the bands from 6141 irreducible k-points. The sums over the Fermi surface are at 300 K, without spin–orbit coupling. The plasma frequency is Drude's, unscreened. All electrons are taken to have one mean free path λ, which isn't calculated. Correlations that make electrons heavier are left out."], "values": {"plasma_frequency_eV": 4.94, "rms_fermi_velocity_1e5_m_per_s": 6.56, "resistivity_times_mean_free_path_1e-16_ohm_m2": 14.0, "lowest_plasma_frequency_eV": 4.57, "highest_plasma_frequency_eV": 5.3, "resistivity_times_mean_free_path_along_best_axis_1e-16_ohm_m2": 12.0, "resistivity_times_mean_free_path_along_worst_axis_1e-16_ohm_m2": 16.3}, "structure": {"cell": {"a": 10.604, "b": 11.72, "c": 5.882}, "sites": [["Ca", "8j", 0.244, 0.3671, 0], ["Cu", "4a", 0, 0, 0.25], ["Cu", "8j", 0.1277, 0.6259, 0], ["Al", "4b", 0.5, 0, 0.25], ["Al", "8g", 0, 0.248, 0.25], ["Al", "8j", 0.1426, 0.1081, 0]], "relaxed_in": "r²SCAN", "starting_structure": "a guess, made by putting other elements into a known structure and scaling its cell"}, "ground_state": {"method": "r²SCAN", "program": "dft", "energy_above_hull_meV_per_atom": 61, "magnetic_order": "none"}, "notes_on_the_results": {"notes": ["The plasma frequency is 5.30 eV along c, 4.92 along b and 4.57 along a, with a root mean square of 4.94. On their own k-mesh, these sums have 0.40 states per eV and atom at the Fermi level.", "The resistivity times λ is 12.0 × 10⁻¹⁶ Ω m² along c, 14.3 along b and 16.3 along a, with a harmonic mean of 14.0."]}, "run_times": {"this_property": ["r²SCAN single point with band energies, 20 runs (20 atoms, 144 k-points): from 8 s (bands at 51 k-points) to 2.1 min (bands at 767 k-points) on 16 vCPUs, summing to 17 min.", "BoltzTraP2, band interpolation and Boltzmann transport, 5 runs (20 atoms): from 6 s (7 bands, 51 irreducible k-points) to 40 s (8 bands, 1,976 irreducible k-points) on 4 vCPUs (AMD EPYC), summing to 72 s.", "BoltzTraP2, band interpolation and Boltzmann transport (20 atoms, 8 bands, 6,141 irreducible k-points): 1.9 min on 32 vCPUs (AMD EPYC).", "Together these used 5.8 vCPU-hours."]}}